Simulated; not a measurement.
{"formula": "Y2HfSe5", "space_group": "Pnma", "property": "band gap", "method": {"name": "HSE06, without phonons or spin–orbit coupling, but for the values that name the coupling", "program": "dft", "known_error": "In our tests on 150 semiconductors to which it gave 1 to 4 eV, HSE06 missed the measured gap by 0.3 eV on average, and was up to about 1 eV too narrow in ionic ones."}, "notes": ["The change that spin–orbit coupling makes to the gap is from HSE06 made self-consistent with it.", "HSE06's band edges weren't searched for again with the coupling, so its gap with that may really be narrower.", "In our tests on 16 gaps under 4 eV, HSE06 with the coupling was 0.2 eV narrower than measured on average, and it can be 1 eV narrower in an ionic crystal."], "caution": "The crystal's structure or ground state is in some doubt; see the notes after the results.", "values": {"band_gap_eV": 1.63, "gap_type": "direct", "valence_top_at": "Γ", "conduction_bottom_at": "Γ", "least_direct_gap_eV": 1.63, "band_gap_with_spin_orbit_eV": 1.51, "least_direct_gap_with_spin_orbit_eV": 1.51}, "structure": {"cell": {"a": 12.139, "b": 8.064, "c": 7.615}, "sites": [["Y", "8d", 0.1798, 0.0042, 0.0203], ["Hf", "4c", 0.4955, 0.25, 0.0767], ["Se", "4c", 0.2071, 0.25, 0.3097], ["Se", "4c", 0.3211, 0.25, 0.8304], ["Se", "4c", 0.4965, 0.25, 0.4474], ["Se", "8d", 0.0945, 0.0363, 0.66]], "relaxed_in": "r²SCAN", "starting_structure": "a guess, made by putting other elements into another crystal's structure, and relaxing or resizing it with learned potentials"}, "ground_state": {"method": "r²SCAN", "program": "dft", "energy_above_hull_meV_per_atom": 58, "band_gap_eV": 1.25, "band_gap_with_spin_orbit_eV": 1.14, "magnetic_order": "none"}, "notes_on_the_results": {"notes": ["The remaining notes are on the crystal's structure and ground state.", "The ground state's band edges weren't searched for again with spin–orbit coupling, so its gap with that may be too wide."]}, "run_times": {"this_property": ["HSE06 single point with band energies (32 atoms, 18 k-points, bands at 3 k-points): 64 s on 32 vCPUs (Intel Xeon).", "HSE06 single point (32 atoms, 8 k-points): 35 s on 32 vCPUs (Intel Xeon).", "HSE06+SOC single point (32 atoms, 8 k-points): 6.0 min on 32 vCPUs (Intel Xeon).", "Together these used 4.1 vCPU-hours."]}}